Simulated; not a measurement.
{"material": "I4/mmm ZrAl₃(101) on F-43m InAs(110)", "family": "metals on semiconductors and insulators", "design": {"substrate": "InAs", "film": "ZrAl3", "fit": 1}, "method": "One abrupt interface between two stoichiometric slabs in vacuum, at 0 K, with the film strained to the substrate. Indices are on the axes of each space group's standard setting. Each crystal was relaxed beforehand in r²SCAN+rVV10 in VASP. The learned potential PET-MAD ranked its faces and endings, and with D3 chose the arrangement, and but for magnetic metals and some other magnets set the film's thinning and inner displacements and each slab's far face, which DFT holds as they are. r²SCAN+rVV10 in our DFT code (PAW, 480 eV, dipole correction) relaxed up to 6 Å on each side of the interface, and the same atoms of each slab alone, for up to three pairs of endings. The values are those of the pair with the highest work of separation less the cost of its two cuts, which is the potential's less what the bare slabs gain in DFT. Band edges are those of the unstrained bulk crystals in HSE06, plus any spin–orbit shift from r²SCAN in VASP, lined up by the atoms' potentials in each slab's middle, and followed to the interface along any field there.", "check_against_measurements": {"summary": "The barriers were compared with published measurements on 249 pairs, whatever face was measured and with a pair's two barriers related by its measured gap, and were 0.45 eV off for electrons and 0.53 for holes (root mean square), with the largest misses on wide gaps. Their differences between two substrates under one metal beat predicting none, though for electrons only narrowly without the gaps of over 5 eV, but those between two metals on one substrate didn't: they were 0.44 eV off against 0.38, though 70% of those measured at 0.2 eV or more had the right sign. The works were compared with those of 62 pairs, mostly from liquid drops on ceramics or glass and then raised by 28% (the median by which the solid metals' calculated surface energies exceed their liquids' measured surface tensions), and were 0.76 J/m² too high on average, most of all on nitrides, SiC and diamond, and their differences were worse than predicting none (1.04 against 0.54 J/m²). The dipole is unchecked. Where two metals' barriers were calculated to differ by 0.65 eV or more, the measured difference was typically a third of that, so a ranking of metals is the calculation's, and may not hold in real contacts. The 25 electron barriers that were calculated at 0.6 eV or less, with 1.5 eV or more for holes, were 0.5 eV too low on average. About a fifth of the library was added after this comparison: most of its magnets, ordered alloys and semimetals, every crystal of over 24 atoms, and those with Pr, Nd or a noble gas. Eleven electron barriers with those metals, seven of them Cr's, were then 0.77 eV off, or 0.43 without Cr on BN, which was 2.2 eV too low. Three more were stopped unfinished.", "properties": {"electron barrier": {"bar": "missed, with an error in a change of substrate of 0.63 eV, against a bar of 0.40 and 1.31 for predicting no change", "least_change_taken_as_resolved": "0.65 eV"}, "hole barrier": {"bar": "missed, with an error in a change of substrate of 0.80 eV, against a bar of 0.40 and 1.71 for predicting no change", "least_change_taken_as_resolved": "0.8 eV"}}, "failed": {"a barrier's change between two metals on one substrate": "an error of 0.44 eV, against a bar of 0.40 and 0.38 for predicting no change", "work of separation": "an error in a change of 1.04 J/m², against a bar of 0.45 and 0.54 for predicting no change"}}, "known_limit": "Against measurements of liquid metals on crystals with a gap, this method's works of separation did worse than predicting no change. They are those of ideal, clean faces, and can be many times the measured ones, above all on diamond, SiC and nitrides. Our DFT code often warns that a k-mesh, which is shifted off Γ, lacks the crystal's symmetry. For 107 bulk crystals with that warning, the HSE06 gaps were within 0.1 eV of VASP's. Its effect on the slabs is untested.", "warnings": ["Nothing tests how far the two crystals would react in time, or whether this interface could be grown. Other faces, endings or oxygen contents can give very different values."], "caution": "Some of these results are doubtful; see the notes after them.", "substrate": {"formula": "InAs", "space_group": "F-43m", "lattice_lengths_A": [6.088, 6.088, 6.088], "face": "(110)", "cells_in_the_ending": 1, "outer_planes_before_relaxing": "InAs, InAs at 2.2 Å", "on_the_relaxed_bare_face": "each element's outermost atom lies at a depth of 0.0 Å for As and 0.7 Å for In", "hse06_gap_eV": 0.29, "r2scan_rvv10_gap_without_spin_orbit_coupling_eV": 0.12, "spin_orbit_coupling_included": true, "bare_ionisation_energy_eV": 5.13, "bare_electron_affinity_eV": 4.84}, "film": {"formula": "ZrAl3", "space_group": "I4/mmm", "lattice_lengths_A": [3.994, 3.994, 17.179], "face": "(101)", "cells_in_the_ending": 1, "outer_planes_before_relaxing": "Al, Al at 0.5 Å, Al at 1.0 Å, Zr at 1.5 Å", "on_the_relaxed_bare_face": "each element's outermost atom lies at a depth of 0.0 Å for Al and 1.4 Å for Zr", "note": "The lattice lengths are the unstrained crystal's, and the bare levels the strained film's.", "bare_work_function_eV": 4.73}, "fit": "3 cells of ZrAl₃(101) on 4 of InAs(110), with [13-1] along [1-1-1], in 104.8 Å² and 160 atoms; the film is strained by +1.6% and −2.4% in the plane and +0.3% along its normal", "values": {"electron_barrier_eV": -0.17, "hole_barrier_eV": 0.46, "work_of_separation_J_per_m2": 1.55, "shortest_distance_across_A": 2.41, "interface_dipole_eV": 0.07}, "standard_errors": {"work_of_separation_J_per_m2": 0.02, "electron_barrier_eV": 0.25, "hole_barrier_eV": 0.25, "interface_dipole_eV": 0.22, "shortest_distance_across_A": 0.03}, "definitions": {"electron_barrier_eV": "The substrate's conduction edge less the Fermi level.", "hole_barrier_eV": "The Fermi level less the substrate's valence edge.", "work_of_separation_J_per_m2": "The energy to part the interface into two relaxed slabs, with the film still strained.", "shortest_distance_across_A": "The shortest distance between an atom of the substrate and one of the film.", "interface_dipole_eV": "How far joining raises the film's levels against the substrate's, from where a common vacuum level puts them.", "standard_errors": "Rough allowances for tied endings, a field in a slab, charge in r²SCAN's bands or a semimetal's gap on the k-mesh. They aren't statistical, and leave out the method's own error."}, "search": ["the learned potential PET-MAD, with D3's dispersion, relaxed 30 placings of 3 pairs of endings, and has a work of separation of 1.64 J/m² for this one", "InAs ends, before relaxing and in one cell of its face, in InAs, InAs at 2.2 Å", "ZrAl₃ ends, before relaxing and in one cell of its face, in Al, Al at 0.5 Å, Al at 1.0 Å, Zr at 1.5 Å"], "other_endings": ["in the same DFT with ZrAl₃ ending in Al, Zr at 0.5 Å, Al at 1.0 Å, Zr at 1.4 Å, which ranks 0.00 J/m² behind: electron barrier −0.48 eV, hole barrier 0.77 eV, dipole −0.13 eV and work of separation 1.59 J/m², with a bare work function of 4.22 eV for ZrAl₃ and Al–As nearest across (its joined cell's furthest atom, of In, moved 1.16 Å; less sure, for charge in r²SCAN's own bands and a negative barrier)", "in the same DFT with ZrAl₃ ending in Al, Al at 0.5 Å, Zr at 1.0 Å, Al at 1.5 Å, which ranks 0.24 J/m² behind: electron barrier −0.60 eV, hole barrier 0.89 eV, dipole −0.05 eV and work of separation 1.29 J/m², with a bare work function of 4.19 eV for ZrAl₃ and Al–As nearest across (its joined cell's furthest atom, of As, moved 1.61 Å; less sure, for charge in r²SCAN's own bands, a negative barrier, a rearranged joined cell and the start of a reaction or of mixing)", "another pair of endings ties with the first, in this ranking or in the potential's alone, so its values could have come first"], "bonding": "shortest distance across 2.41 Å (Al–As, the film's atom first); contacts within 1.17 times their covalent radii and 0.7 Å of both atoms' shortest: Al–As 5.7 per nm² at 2.41–2.67 Å, Al–In 4.8 per nm² at 2.70–2.95 Å, Zr–As 2.9 per nm² at 2.73–2.99 Å, Zr–In 2.9 per nm² at 3.04–3.26 Å", "structure": {"cell_A": [[8.609, 6.088, 0.0], [-8.609, 6.088, 0.0], [0.0, 0.0, 48.0]], "symbols": "In As In As In As In As In As In As In As In As In As In As In As In As In As In As In As In As In As In As In As In As In As In As In As In As In As In As In As In As In As In As In As In As In As In As In As In As In As In As In As In As In As In As In As In As Al Al Zr Al Zr Al Al Al Al Al Zr Al Zr Al Al Al Al Al Zr Al Zr Al Al Al Al Al Zr Al Zr Al Al Al Al Al Zr Al Zr Al Al Al Al Al Zr Al Zr Al Al Al Al Al Zr Al Zr Al Al Al Al Al Zr Al Zr Al Al Al Al Al Zr Al Zr Al Al Al", "substrate_atoms": 88, "positions_from_the_learned_potential_A": [[-4.3, 6.52, 7.59], [-2.15, 7.81, 6.86], [-2.14, 9.12, 9.17], [4.31, 4.55, 9.29], [-4.3, 6.11, 11.44], [-2.15, 7.64, 11.38], [-2.15, 9.13, 13.56], [4.3, 4.57, 13.56], [8.61, 6.09, 15.71], [-2.15, 7.61, 15.71], [-2.15, 9.13, 17.86], [-0.0, 10.65, 17.86], [-4.3, 6.09, 20.02], [-2.15, 7.61, 20.02], [-2.15, 9.13, 22.17], [4.3, 4.57, 22.17], [-4.29, 6.1, 24.27], [-2.18, 7.64, 24.35], [-2.24, 9.14, 26.51], [4.39, 4.77, 26.56], [-4.37, 6.19, 28.4], [-2.1, 7.69, 28.95], [0.0, 0.43, 7.59], [2.16, 1.72, 6.86], [2.16, 3.03, 9.17], [0.01, 4.55, 9.29], [0.0, 0.02, 11.44], [2.16, 1.55, 11.38], [2.15, 3.04, 13.56], [0.0, 4.57, 13.56], [4.3, 6.09, 15.71], [-6.46, 7.61, 15.71], [2.15, 3.04, 17.86], [4.3, 4.57, 17.86], [0.0, 0.0, 20.02], [2.15, 1.52, 20.02], [2.15, 3.04, 22.17], [0.0, 4.57, 22.17], [8.57, 6.08, 24.37], [-6.46, 7.59, 24.33], [2.18, 3.38, 26.16], [-0.17, 4.52, 26.31], [-0.37, 11.03, 29.22], [2.56, 2.4, 28.57], [0.0, 6.52, 7.59], [2.16, 7.81, 6.86], [2.16, 9.12, 9.17], [0.01, 10.64, 9.29], [0.0, 6.11, 11.44], [2.16, 7.64, 11.38], [2.15, 9.13, 13.56], [0.0, 10.65, 13.56], [-4.3, 6.09, 15.71], [2.15, 7.61, 15.71], [2.15, 9.13, 17.86], [-4.3, 4.57, 17.86], [0.0, 6.09, 20.02], [2.15, 7.61, 20.02], [2.15, 9.13, 22.17], [0.0, 10.65, 22.17], [-0.05, 6.14, 24.25], [2.17, 7.57, 24.28], [2.15, 9.14, 26.38], [-0.03, 10.61, 26.6], [-0.18, 5.93, 28.49], [2.22, 7.26, 28.31], [4.31, 6.52, 7.59], [-2.15, 1.72, 6.86], [-2.14, 3.03, 9.17], [-4.3, 4.55, 9.29], [4.31, 6.11, 11.44], [-2.15, 1.55, 11.38], [-2.15, 3.04, 13.56], [-4.3, 4.57, 13.56], [-0.0, 6.09, 15.71], [6.46, 7.61, 15.71], [-2.15, 3.04, 17.86], [-0.0, 4.57, 17.86], [4.3, 6.09, 20.02], [-2.15, 1.52, 20.02], [-2.15, 3.04, 22.17], [-4.3, 4.57, 22.17], [4.38, 6.09, 24.3], [-2.14, 1.57, 24.37], [-2.23, 2.86, 26.71], [-4.28, 4.55, 26.39], [5.37, 6.65, 28.42], [-1.44, 2.85, 29.55], [4.55, 4.87, 41.14], [3.07, 2.84, 40.57], [1.13, 8.93, 40.18], [-0.83, 10.96, 39.98], [-2.79, 8.93, 39.39], [3.67, 4.87, 38.65], [1.57, 10.96, 38.26], [-0.43, 8.93, 37.88], [6.19, 4.88, 37.41], [-4.46, 8.93, 36.85], [1.96, 4.87, 36.32], [0.04, 10.96, 35.89], [-1.86, 8.93, 35.44], [4.6, 4.88, 34.95], [2.55, 2.85, 34.44], [0.45, 8.93, 33.88], [-1.58, 10.96, 33.41], [-3.57, 8.93, 33.07], [2.86, 4.89, 32.5], [0.95, 10.95, 31.98], [-1.08, 8.94, 31.41], [5.42, 4.99, 31.07], [3.75, 2.86, 30.69], [1.45, 8.92, 29.99], [4.55, 8.93, 41.14], [3.07, 6.9, 40.57], [1.13, 0.81, 40.18], [-0.83, 2.85, 39.98], [5.82, 6.9, 39.39], [3.67, 8.93, 38.65], [1.57, 2.84, 38.26], [-0.43, 0.82, 37.88], [-2.42, 2.85, 37.41], [4.14, 6.9, 36.85], [1.96, 8.93, 36.32], [0.04, 2.84, 35.89], [6.74, 6.9, 35.44], [-4.01, 2.84, 34.95], [2.55, 6.91, 34.42], [0.46, 0.8, 33.92], [-1.55, 2.84, 33.43], [5.03, 6.9, 33.01], [2.87, 8.93, 32.51], [0.99, 2.81, 31.98], [-0.99, 0.84, 31.46], [-3.27, 2.84, 31.16], [3.45, 6.91, 30.53], [-7.11, 6.9, 30.05], [-4.06, 6.9, 41.14], [-5.54, 4.87, 40.57], [1.13, 4.87, 40.18], [-0.83, 6.9, 39.98], [-2.79, 4.87, 39.39], [-4.94, 6.9, 38.65], [1.57, 6.9, 38.26], [-0.43, 4.88, 37.88], [-2.42, 6.9, 37.41], [-4.46, 4.87, 36.85], [-6.65, 6.9, 36.32], [0.04, 6.9, 35.89], [-1.86, 4.87, 35.44], [-4.0, 6.9, 34.94], [-6.04, 4.86, 34.46], [0.47, 4.88, 33.9], [-1.52, 6.89, 33.4], [-3.58, 4.84, 33.0], [-5.74, 6.9, 32.58], [0.94, 6.93, 31.87], [-0.93, 4.81, 31.43], [-3.19, 6.79, 31.21], [-5.26, 4.85, 30.58], [1.69, 4.64, 30.0]], "relaxed_positions_A": [[-4.3, 6.52, 7.59], [-2.15, 7.81, 6.86], [-2.14, 9.12, 9.17], [4.31, 4.55, 9.29], [-4.3, 6.11, 11.44], [-2.15, 7.64, 11.38], [-2.15, 9.13, 13.56], [4.3, 4.57, 13.56], [8.61, 6.09, 15.71], [-2.15, 7.61, 15.71], [-2.15, 9.13, 17.86], [0.0, 10.65, 17.86], [-4.3, 6.09, 20.02], [-2.15, 7.61, 20.02], [-2.15, 9.13, 22.17], [4.3, 4.57, 22.17], [-4.28, 6.1, 24.28], [-2.17, 7.64, 24.35], [-2.25, 9.16, 26.51], [4.39, 4.81, 26.59], [-4.38, 6.14, 28.42], [-2.12, 7.67, 28.94], [0.0, 0.43, 7.59], [2.16, 1.72, 6.86], [2.16, 3.03, 9.17], [0.01, 4.55, 9.29], [0.0, 0.02, 11.44], [2.16, 1.55, 11.38], [2.15, 3.04, 13.56], [0.0, 4.57, 13.56], [4.3, 6.09, 15.71], [-6.46, 7.61, 15.71], [2.15, 3.04, 17.86], [4.3, 4.57, 17.86], [0.0, 0.0, 20.02], [2.15, 1.52, 20.02], [2.15, 3.04, 22.17], [0.0, 4.57, 22.17], [8.57, 6.08, 24.37], [-6.45, 7.6, 24.32], [2.19, 3.39, 26.17], [-0.19, 4.47, 26.3], [-0.39, 11.07, 29.2], [2.56, 2.36, 28.55], [0.0, 6.52, 7.59], [2.16, 7.81, 6.86], [2.16, 9.12, 9.17], [0.01, 10.64, 9.29], [0.0, 6.11, 11.44], [2.16, 7.64, 11.38], [2.15, 9.13, 13.56], [0.0, 10.65, 13.56], [-4.3, 6.09, 15.71], [2.15, 7.61, 15.71], [2.15, 9.13, 17.86], [-4.3, 4.57, 17.86], [0.0, 6.09, 20.02], [2.15, 7.61, 20.02], [2.15, 9.13, 22.17], [0.0, 10.65, 22.17], [-0.04, 6.12, 24.28], [2.17, 7.57, 24.28], [2.17, 9.16, 26.38], [-0.02, 10.61, 26.58], [-0.18, 5.93, 28.48], [2.19, 7.29, 28.31], [4.31, 6.52, 7.59], [-2.15, 1.72, 6.86], [-2.14, 3.03, 9.17], [-4.3, 4.55, 9.29], [4.31, 6.11, 11.44], [-2.15, 1.55, 11.38], [-2.15, 3.04, 13.56], [-4.3, 4.57, 13.56], [0.0, 6.09, 15.71], [6.46, 7.61, 15.71], [-2.15, 3.04, 17.86], [0.0, 4.57, 17.86], [4.3, 6.09, 20.02], [-2.15, 1.52, 20.02], [-2.15, 3.04, 22.17], [-4.3, 4.57, 22.17], [4.39, 6.09, 24.31], [-2.13, 1.56, 24.34], [-2.23, 2.75, 26.75], [-4.23, 4.52, 26.38], [5.5, 6.63, 28.52], [-1.21, 2.83, 29.63], [4.55, 4.88, 41.19], [3.07, 2.85, 40.61], [1.12, 8.94, 40.22], [-0.84, 10.97, 40.02], [-2.8, 8.94, 39.44], [3.66, 4.88, 38.69], [1.57, 10.97, 38.3], [-0.44, 8.94, 37.92], [6.19, 4.88, 37.46], [-4.47, 8.94, 36.89], [1.95, 4.88, 36.36], [0.03, 10.97, 35.93], [-1.88, 8.94, 35.49], [4.59, 4.89, 34.98], [2.52, 2.86, 34.48], [0.45, 8.92, 33.93], [-1.6, 10.96, 33.45], [-3.58, 8.95, 33.08], [2.84, 4.9, 32.52], [0.95, 10.94, 32.02], [-1.09, 8.94, 31.44], [5.39, 4.95, 31.12], [3.65, 2.85, 30.69], [1.43, 8.9, 30.0], [4.55, 8.94, 41.19], [3.07, 6.91, 40.61], [1.12, 0.82, 40.22], [-0.84, 2.85, 40.02], [5.81, 6.91, 39.44], [3.66, 8.94, 38.69], [1.57, 2.85, 38.3], [-0.44, 0.82, 37.92], [-2.42, 2.85, 37.46], [4.14, 6.91, 36.89], [1.95, 8.94, 36.36], [0.03, 2.85, 35.93], [6.72, 6.9, 35.48], [-4.02, 2.84, 34.97], [2.5, 6.92, 34.45], [0.44, 0.82, 33.97], [-1.56, 2.85, 33.46], [5.02, 6.92, 33.02], [2.87, 8.93, 32.53], [0.95, 2.83, 32.04], [-0.99, 0.81, 31.48], [-3.23, 2.84, 31.13], [3.47, 6.93, 30.51], [-7.09, 6.9, 30.06], [-4.06, 6.91, 41.19], [-5.54, 4.88, 40.61], [1.12, 4.88, 40.22], [-0.84, 6.91, 40.02], [-2.8, 4.88, 39.44], [-4.95, 6.91, 38.69], [1.57, 6.91, 38.3], [-0.44, 4.88, 37.92], [-2.42, 6.91, 37.46], [-4.47, 4.88, 36.89], [-6.66, 6.91, 36.36], [0.03, 6.91, 35.93], [-1.88, 4.89, 35.48], [-4.01, 6.91, 34.97], [-6.06, 4.86, 34.49], [0.46, 4.89, 33.95], [-1.53, 6.91, 33.44], [-3.59, 4.85, 33.02], [-5.77, 6.9, 32.6], [0.93, 6.93, 31.92], [-0.95, 4.84, 31.46], [-3.21, 6.87, 31.23], [-5.21, 4.84, 30.63], [1.66, 4.68, 30.03]], "largest_force_eV_per_A": 0.044}, "notes_on_the_results": {"warnings": ["r²SCAN all but closes InAs's gap, so its edges are less sure.", "The Fermi level has reached r²SCAN's own conduction band, whose carriers hold it back, so the barriers are less sure. The edges are read just behind the relaxed atoms.", "A negative barrier's size isn't reliable, since the edges were corrected after the charge had settled, and the k-mesh misses the band's extremum. It means that there is little or no barrier, and that the other is about the gap.", "The joined cell has rearranged, moving an atom of As in InAs by 1.9 Å, and another search could end elsewhere.", "The crystals have begun to react or mix, and the values include that. These atoms have lost at least half of their shortest bonds to their own crystal, and are bonded to the other: 1 In of InAs (from As to Al)."]}, "run_times": ["structure search with the learned potential PET-MAD and D3 (160 atoms): 316 s on 16 vCPUs (AMD EPYC).", "r²SCAN+rVV10 potentials and edges of a bulk crystal in our DFT code (2 atoms): 4 s on 16 vCPUs (AMD EPYC).", "HSE06 band edges of a bulk crystal in our DFT code (2 atoms): 6 s on 16 vCPUs (AMD EPYC).", "r²SCAN+rVV10 relaxation of a slab in our DFT code, 7 runs (72 to 160 atoms): 55 to 604 s each on 16 vCPUs (AMD EPYC, Intel Xeon).", "r²SCAN+rVV10 single point of a slab in our DFT code, 3 runs (160 atoms): 210 to 249 s each on 60 vCPUs (Intel Xeon).", "r²SCAN+rVV10 single point of a slab in our DFT code, 4 runs (72 to 88 atoms): 55 to 93 s each on 16 vCPUs (AMD EPYC, Intel Xeon)."]}